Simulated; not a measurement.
{"formula": "Fr3LiIrO4", "space_group": "C2/c", "property": "Bader charges", "method": {"name": "r²SCAN, with Bader's analysis of the density", "program": "our DFT code", "known_error": "In our tests on over 100 crystals, our DFT code's and VASP's mean charges of an element differed by 0.01 e in the median, and by about 0.3 e at most, in perchlorates, where our DFT code's match a calculation with all the electrons."}, "notes": ["A Bader charge is not an oxidation state: in a salt it's usually smaller, and in an alloy it also counts how the atoms share the space.", "Our own script averages the atoms' charges, and gives any maximum of the density on a bond between two like atoms of a non-metal or metalloid to those atoms.", "The values leave out spin–orbit coupling.", "The remaining notes are on the crystal's structure and ground state.", "Nearly all the compounds of Fr from which the hull is built are copies of like elements' compounds, so a missing competing phase is likelier than usual.", "With spin–orbit coupling a gap in r²SCAN is usually too narrow, so it needn't be nearer the real one than the gap without.", "The magnetic orders were compared without spin–orbit coupling, which is strong on Ir, and can change which is lowest.", "r²SCAN can choose the wrong magnetic order, or give one to a crystal that really has none."], "caution": "The crystal's structure or ground state is in some doubt; see the notes after the results.", "values": {"mean_charges_e": {"Fr": 0.84, "Li": 0.89, "Ir": 1.36, "O": -1.19}, "mean_basin_volumes_Å3": {"Fr": 35.8, "Li": 3.1, "Ir": 19.7, "O": 16.5}}, "structure": {"cell": {"a": 11.338, "b": 10.931, "c": 6.597, "beta": 106.28}, "sites": [["Fr", "4e", 0, 0.0929, 0.25], ["Fr", "8f", 0.1562, 0.4108, 0.473], ["Li", "4e", 0, 0.7671, 0.25], ["Ir", "4c", 0.25, 0.25, 0], ["O", "8f", 0.096, 0.3174, 0.0115], ["O", "8f", 0.1585, 0.1481, 0.7724]], "relaxed_in": "r²SCAN", "starting_structure": "a guess, made by putting other elements into another crystal's structure, with its cell estimated from like compounds, by learned potentials and a fit to DFT's volumes"}, "ground_state": {"method": "r²SCAN", "program": "our DFT code", "energy_above_hull_meV_per_atom": 0, "magnetic_order": "antiferromagnetic"}, "notes_on_the_results": {"notes": ["The remaining notes are on the crystal's structure and ground state.", "Without a U, the gap in r²SCAN of a compound with moments on an open d shell can be several times too narrow."]}, "run_times": {"this_property": ["Our DFT code, r²SCAN single point with Bader charges (18 atoms, 96 k-points, spin-polarised): 1.7 min on 16 vCPUs (Intel Xeon)."]}}